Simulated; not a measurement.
{"material": "R3m ZrCl₂(0001) on Ia-3 Mg₃P₂(100)", "family": "junctions of semiconductors and insulators", "design": {"substrate": "Mg3P2", "film": "ZrCl2", "fit": 1}, "method": "One abrupt interface between two stoichiometric slabs in vacuum, at 0 K, with the film strained to the substrate. Indices are on the axes of each space group's standard setting. Each crystal was relaxed beforehand in r²SCAN+rVV10 in VASP. The learned potential PET-MAD ranked its faces and endings, and with D3 chose the arrangement, and but for magnetic metals and some other magnets set the film's thinning and inner displacements and each slab's far face, which DFT holds as they are. r²SCAN+rVV10 in our DFT code (PAW, 480 eV, dipole correction) relaxed up to 6 Å on each side of the interface, and the same atoms of each slab alone, for up to three pairs of endings. The values are those of the pair with the highest work of separation less the cost of its two cuts, which is the potential's less what the bare slabs gain in DFT. Band edges are those of the unstrained bulk crystals in HSE06, plus any spin–orbit shift from r²SCAN in VASP, lined up by the atoms' potentials in each slab's middle, and followed to the interface along any field there.", "check_against_measurements": {"summary": "The valence offsets were compared with published measurements on 103 pairs, whatever face was measured, and the conduction offsets on 40, many of them derived from measured gaps. They were 0.91 and 0.93 eV off (root mean square). Half of the valence offsets were within 0.38 eV, but 19 missed by over 1 eV, and the worst by 3.9 eV. Sorted afterwards, those with a face that is said to be made neutral by a partly filled plane, or with a warning of a field, did no better than predicting no change, and those with a gap of over 6 eV were about 1.2 eV off. The work and the dipole are unchecked. About a fifth of the library was added after this comparison: most of its magnets, ordered alloys and semimetals, every crystal of over 24 atoms, and those with Pr, Nd or a noble gas.", "properties": {"valence offset": {"bar": "missed, with a mean error in a change of 0.92 eV, against a bar of 0.35 and 1.76 for predicting no change", "least_change_taken_as_resolved": "0.95 eV"}, "conduction offset": {"bar": "missed, with a mean error in a change of 0.70 eV, against a bar of 0.35 and 1.42 for predicting no change", "least_change_taken_as_resolved": "0.95 eV"}}}, "known_limit": "Our DFT code often warns that a k-mesh, which is shifted off Γ, lacks the crystal's symmetry. For 107 bulk crystals with that warning, the HSE06 gaps were within 0.1 eV of VASP's. Its effect on the slabs is untested.", "warnings": ["Only those faces of Mg₃P₂ that have small cells were tried, so it may have one of lower energy.", "Nothing tests how far the two crystals would react in time, or whether this interface could be grown. Other faces, endings or oxygen contents can give very different values."], "caution": "Some of these results are doubtful; see the notes after them.", "substrate": {"formula": "Mg3P2", "space_group": "Ia-3", "lattice_lengths_A": [11.969, 11.969, 11.969], "face": "(100)", "cells_in_the_ending": 1, "outer_planes_before_relaxing": "Mg, P₄ at 1.6 Å, Mg₇ at 2.8 Å (the cut goes through a plane of Mg₈, and leaves it partly filled, with Mg)", "on_the_relaxed_bare_face": "each element's outermost atom lies at a depth of 0.0 Å for Mg and 0.8 Å for P", "hse06_gap_eV": 2.23, "r2scan_rvv10_gap_without_spin_orbit_coupling_eV": 1.91, "spin_orbit_coupling_included": false, "bare_ionisation_energy_eV": 5.73, "bare_electron_affinity_eV": 3.5}, "film": {"formula": "ZrCl2", "space_group": "R3m", "lattice_lengths_A": [3.389, 3.389, 19.423], "face": "(0001)", "cells_in_the_ending": 1, "outer_planes_before_relaxing": "Cl, Zr at 1.7 Å", "on_the_relaxed_bare_face": "each element's outermost atom lies at a depth of 0.0 Å for Cl and 1.7 Å for Zr", "note": "The lattice lengths are the unstrained crystal's, and the bare levels the strained film's.", "hse06_gap_eV": 1.37, "r2scan_rvv10_gap_without_spin_orbit_coupling_eV": 1.02, "spin_orbit_coupling_included": true, "bare_ionisation_energy_eV": 4.28, "bare_electron_affinity_eV": 2.91}, "fit": "15 cells of ZrCl₂(0001) on 1 of Mg₃P₂(100), with [5-720] along [001], in 143.2 Å² and 340 atoms; the film is strained by −0.1% and −3.9% in the plane and +1.3% along its normal", "values": {"valence_offset_eV": 1.13, "conduction_offset_eV": 0.27, "work_of_separation_J_per_m2": 0.22, "shortest_distance_across_A": 2.54, "interface_dipole_eV": -0.31, "alignment": "staggered (type II), with the lower conduction edge in Mg₃P₂ and the higher valence edge in ZrCl₂"}, "standard_errors": {"valence_offset_eV": 0.67, "conduction_offset_eV": 0.67, "interface_dipole_eV": 0.03, "shortest_distance_across_A": 0.05}, "definitions": {"valence_offset_eV": "The film's valence edge less the substrate's.", "conduction_offset_eV": "The film's conduction edge less the substrate's.", "work_of_separation_J_per_m2": "The energy to part the interface into two relaxed slabs, with the film still strained.", "shortest_distance_across_A": "The shortest distance between an atom of the substrate and one of the film.", "interface_dipole_eV": "How far joining raises the film's levels against the substrate's, from where a common vacuum level puts them.", "standard_errors": "Rough allowances for tied endings, a field in a slab, charge in r²SCAN's bands or a semimetal's gap on the k-mesh. They aren't statistical, and leave out the method's own error."}, "search": ["the learned potential PET-MAD, with D3's dispersion, relaxed 48 placings of 2 pairs of endings, and has a work of separation of 0.21 J/m² for this one", "Mg₃P₂ ends, before relaxing and in one cell of its face, in Mg, P₄ at 1.6 Å, Mg₇ at 2.8 Å (the cut goes through a plane of Mg₈, and leaves it partly filled, with Mg)", "ZrCl₂ ends, before relaxing and in one cell of its face, in Cl, Zr at 1.7 Å"], "other_endings": ["in the same DFT with Mg₃P₂ ending in Mg₂, P₄ at 1.6 Å, Mg₆ at 2.8 Å (the cut goes through a plane of Mg₈, and leaves it partly filled, with Mg₂), which ranks 0.02 J/m² behind: valence offset −0.20 eV, conduction offset −1.07 eV, dipole −0.37 eV and work of separation 0.21 J/m², with a bare ionisation energy of 4.45 eV for Mg₃P₂ and Cl–Mg nearest across (its joined cell's furthest atom, of Mg, moved 0.46 Å)", "another pair of endings ties with the first, in this ranking or in the potential's alone, so its values could have come first"], "bonding": "shortest distance across 2.54 Å (Cl–Mg, the film's atom first); contacts within 1.17 times their covalent radii and 0.7 Å of both atoms' shortest: Cl–Mg 1.4 per nm² at 2.54–2.64 Å", "structure": {"cell_A": [[11.968, 0.0, 0.0], [0.0, 11.968, 0.0], [0.0, 0.0, 64.8]], "symbols": "Mg P P P P Mg Mg Mg Mg Mg Mg Mg Mg Mg Mg Mg P P P P P P P P Mg Mg Mg Mg Mg Mg Mg Mg Mg Mg Mg Mg P P P P P P P P Mg Mg Mg Mg Mg Mg Mg Mg Mg Mg Mg Mg P P P P P P P P Mg Mg Mg Mg Mg Mg Mg Mg Mg Mg Mg Mg P P P P P P P P Mg Mg Mg Mg Mg Mg Mg Mg Mg Mg Mg Mg P P P P P P P P Mg Mg Mg Mg Mg Mg Mg Mg Mg Mg Mg Mg P P P P P P P P Mg Mg Mg Mg Mg Mg Mg Mg Mg Mg Mg Mg P P P P P P P P Mg Mg Mg Mg Mg Mg Mg Mg Mg Mg Mg P P P P Mg Cl Zr Cl Cl Zr Cl Cl Zr Cl Cl Zr Cl Cl Zr Cl Cl Zr Cl Cl Zr Cl Cl Zr Cl Cl Zr Cl Cl Zr Cl Cl Zr Cl Cl Zr Cl Cl Zr Cl Cl Zr Cl Cl Zr Cl Cl Zr Cl Cl Zr Cl Cl Zr Cl Cl Zr Cl Cl Zr Cl Cl Zr Cl Cl Zr Cl Cl Zr Cl Cl Zr Cl Cl Zr Cl Cl Zr Cl Cl Zr Cl Cl Zr Cl Cl Zr Cl Cl Zr Cl Cl Zr Cl Cl Zr Cl Cl Zr Cl Cl Zr Cl Cl Zr Cl Cl Zr Cl Cl Zr Cl Cl Zr Cl Cl Zr Cl Cl Zr Cl Cl Zr Cl Cl Zr Cl Cl Zr Cl Cl Zr Cl Cl Zr Cl Cl Zr Cl Cl Zr Cl Cl Zr Cl Cl Zr Cl Cl Zr Cl Cl Zr Cl Cl Zr Cl Cl Zr Cl Cl Zr Cl Cl Zr Cl Cl Zr Cl Cl Zr Cl Cl Zr Cl Cl Zr Cl Cl Zr Cl", "substrate_atoms": 160, "positions_from_the_learned_potential_A": [[1.86, 1.65, 6.72], [5.6, 8.8, 7.54], [0.47, 3.21, 7.75], [3.03, 0.06, 8.03], [9.02, 6.01, 8.22], [1.65, 10.45, 9.35], [10.52, 4.23, 8.94], [7.5, 7.92, 8.75], [4.38, 1.59, 9.42], [1.7, 4.5, 9.42], [4.5, 7.61, 9.28], [8.96, 11.96, 10.29], [7.69, 4.77, 9.87], [1.21, 1.52, 9.57], [10.26, 7.27, 9.91], [4.98, 10.55, 9.06], [8.84, 9.24, 10.7], [9.14, 2.76, 10.68], [2.97, 2.94, 10.95], [3.02, 9.05, 10.84], [6.16, 0.34, 10.65], [0.04, 5.72, 10.85], [11.81, 11.64, 10.69], [5.93, 6.21, 10.87], [10.77, 1.43, 12.16], [4.61, 4.53, 12.1], [7.15, 10.53, 12.14], [1.4, 7.46, 12.04], [4.36, 1.27, 12.42], [1.68, 10.64, 12.39], [7.7, 7.42, 12.29], [10.22, 4.53, 12.32], [4.54, 7.71, 12.46], [7.48, 1.85, 12.38], [10.49, 10.14, 12.41], [1.43, 4.29, 12.54], [2.99, 5.98, 13.53], [8.98, 0.0, 13.53], [11.69, 2.99, 13.82], [0.28, 8.98, 13.82], [6.27, 8.98, 13.82], [5.7, 2.99, 13.82], [8.98, 5.98, 14.1], [2.99, 0.0, 14.1], [7.42, 4.23, 15.18], [4.55, 10.22, 15.18], [1.44, 1.75, 15.18], [10.53, 7.73, 15.18], [7.73, 10.61, 15.25], [10.22, 1.36, 15.25], [4.23, 4.62, 15.25], [1.75, 7.34, 15.25], [1.36, 10.53, 15.57], [7.34, 7.42, 15.57], [4.62, 1.44, 15.57], [10.61, 4.55, 15.57], [2.99, 2.99, 16.81], [2.99, 8.98, 16.81], [8.98, 8.98, 16.81], [8.98, 2.99, 16.81], [0.0, 6.27, 16.81], [5.98, 11.69, 16.81], [5.98, 5.7, 16.81], [0.0, 0.28, 16.81], [4.62, 7.42, 18.05], [10.61, 10.53, 18.05], [1.36, 4.55, 18.05], [7.34, 1.44, 18.05], [10.22, 7.34, 18.36], [7.73, 4.62, 18.36], [1.75, 1.36, 18.36], [4.23, 10.61, 18.36], [10.53, 1.75, 18.44], [1.44, 7.73, 18.44], [4.55, 4.23, 18.44], [7.42, 10.22, 18.44], [8.98, 0.0, 19.52], [2.99, 5.98, 19.52], [5.7, 8.98, 19.8], [6.27, 2.99, 19.8], [0.28, 2.99, 19.8], [11.69, 8.98, 19.8], [2.99, 0.0, 20.08], [8.98, 5.98, 20.08], [1.44, 10.22, 21.16], [10.53, 4.23, 21.16], [7.42, 7.73, 21.16], [4.55, 1.75, 21.16], [4.23, 7.34, 21.24], [10.22, 10.61, 21.24], [1.75, 4.62, 21.24], [7.73, 1.36, 21.24], [7.34, 4.55, 21.55], [1.36, 1.44, 21.55], [10.61, 7.42, 21.55], [4.62, 10.53, 21.55], [8.98, 8.98, 22.79], [8.98, 2.99, 22.79], [2.99, 2.99, 22.79], [2.99, 8.98, 22.79], [5.98, 0.28, 22.79], [0.0, 5.7, 22.79], [0.0, 11.69, 22.79], [5.98, 6.27, 22.79], [10.61, 1.44, 24.03], [4.62, 4.55, 24.03], [7.34, 10.53, 24.03], [1.36, 7.42, 24.03], [4.23, 1.36, 24.35], [1.75, 10.61, 24.35], [7.73, 7.34, 24.35], [10.22, 4.62, 24.35], [4.55, 7.73, 24.42], [7.42, 1.75, 24.42], [10.53, 10.22, 24.42], [1.44, 4.23, 24.42], [2.99, 5.98, 25.5], [8.98, 0.0, 25.5], [11.69, 2.99, 25.78], [0.28, 8.98, 25.78], [6.27, 8.98, 25.78], [5.7, 2.99, 25.78], [8.98, 5.98, 26.07], [2.99, 0.0, 26.07], [7.43, 4.26, 27.14], [4.51, 10.13, 27.22], [1.48, 1.84, 27.19], [10.54, 7.68, 27.08], [7.61, 10.68, 27.19], [10.3, 1.33, 27.21], [4.25, 4.54, 27.3], [1.74, 7.43, 27.28], [1.2, 10.54, 27.44], [7.34, 7.43, 27.5], [4.83, 1.45, 27.48], [10.58, 4.51, 27.56], [3.12, 2.75, 28.9], [2.86, 9.2, 28.9], [8.97, 9.0, 28.66], [8.96, 2.94, 28.77], [11.94, 6.24, 28.75], [5.81, 11.64, 28.96], [6.02, 5.75, 28.74], [0.18, 0.34, 28.89], [4.27, 7.19, 29.76], [10.74, 10.48, 30.01], [1.71, 4.73, 29.74], [7.08, 1.4, 30.53], [10.31, 7.5, 30.2], [7.46, 4.36, 30.33], [2.99, 0.01, 29.31], [10.35, 1.52, 30.24], [1.47, 7.79, 30.66], [4.45, 4.06, 30.85], [7.6, 10.38, 30.21], [9.0, 11.9, 31.54], [2.96, 5.98, 31.45], [6.34, 3.13, 32.04], [11.54, 8.84, 31.77], [10.34, 10.49, 32.99], [1.35, 5.29, 58.08], [0.81, 3.44, 56.33], [1.35, 5.29, 54.59], [0.79, 3.45, 51.58], [2.64, 3.99, 49.84], [3.19, 5.84, 48.1], [2.65, 3.98, 45.02], [1.31, 5.32, 43.28], [2.66, 3.98, 41.54], [1.29, 5.34, 38.53], [0.74, 3.5, 36.77], [1.28, 5.36, 35.04], [2.15, 2.09, 58.08], [1.6, 0.24, 56.33], [2.15, 2.1, 54.59], [1.59, 0.26, 51.58], [3.44, 0.8, 49.84], [3.98, 2.65, 48.1], [3.45, 0.79, 45.02], [2.11, 2.13, 43.28], [3.45, 0.79, 41.54], [2.08, 2.15, 38.52], [1.53, 0.3, 36.78], [2.08, 2.15, 35.02], [2.95, 10.87, 58.08], [2.4, 9.02, 56.33], [2.95, 10.87, 54.59], [2.39, 9.04, 51.58], [4.24, 9.58, 49.84], [4.78, 11.43, 48.1], [4.25, 9.57, 45.02], [2.91, 10.91, 43.28], [4.25, 9.57, 41.54], [2.87, 10.94, 38.53], [2.34, 9.09, 36.8], [2.88, 10.93, 35.04], [10.13, 6.08, 58.08], [9.58, 4.23, 56.33], [10.13, 6.08, 54.59], [9.57, 4.25, 51.58], [11.42, 4.79, 49.84], [11.96, 6.64, 48.1], [11.43, 4.78, 45.02], [10.09, 6.12, 43.28], [11.43, 4.78, 41.54], [10.06, 6.15, 38.54], [9.52, 4.3, 36.8], [10.06, 6.15, 35.04], [10.92, 2.89, 58.08], [10.38, 1.04, 56.33], [10.92, 2.89, 54.59], [10.37, 1.06, 51.58], [0.25, 1.6, 49.84], [0.79, 3.45, 48.1], [0.26, 1.59, 45.02], [10.89, 2.93, 43.28], [0.26, 1.59, 41.54], [10.86, 2.95, 38.53], [10.31, 1.1, 36.79], [10.85, 2.95, 35.03], [11.72, 11.67, 58.08], [11.18, 9.82, 56.33], [11.72, 11.67, 54.59], [11.16, 9.83, 51.58], [1.05, 10.38, 49.84], [1.59, 0.26, 48.1], [1.06, 10.37, 45.02], [11.69, 11.71, 43.28], [1.06, 10.36, 41.54], [11.66, 11.74, 38.55], [11.11, 9.89, 36.82], [11.62, 11.72, 34.95], [0.55, 8.48, 58.08], [0.01, 6.63, 56.33], [0.55, 8.48, 54.59], [11.96, 6.64, 51.58], [1.84, 7.18, 49.84], [2.39, 9.03, 48.1], [1.85, 7.17, 45.02], [0.51, 8.51, 43.28], [1.86, 7.17, 41.54], [0.49, 8.54, 38.55], [11.91, 6.69, 36.8], [0.49, 8.54, 35.09], [6.93, 6.88, 58.08], [6.39, 5.03, 56.33], [6.94, 6.88, 54.59], [6.38, 5.05, 51.58], [8.23, 5.59, 49.84], [8.77, 7.44, 48.1], [8.24, 5.58, 45.02], [6.9, 6.92, 43.28], [8.24, 5.58, 41.54], [6.87, 6.95, 38.54], [6.33, 5.1, 36.79], [6.87, 6.95, 35.04], [7.73, 3.69, 58.08], [7.19, 1.84, 56.33], [7.73, 3.69, 54.59], [7.17, 1.85, 51.58], [9.03, 2.4, 49.84], [9.57, 4.25, 48.1], [9.04, 2.39, 45.02], [7.7, 3.73, 43.28], [9.04, 2.38, 41.54], [7.67, 3.76, 38.55], [7.12, 1.91, 36.81], [7.67, 3.75, 35.08], [8.53, 0.5, 58.08], [7.99, 10.62, 56.33], [8.53, 0.5, 54.59], [7.97, 10.63, 51.58], [9.82, 11.17, 49.84], [10.37, 1.05, 48.1], [9.83, 11.16, 45.02], [8.49, 0.53, 43.28], [9.84, 11.16, 41.54], [8.46, 0.57, 38.55], [7.92, 10.69, 36.81], [8.45, 0.58, 35.07], [9.33, 9.28, 58.08], [8.78, 7.43, 56.33], [9.33, 9.28, 54.59], [8.77, 7.44, 51.58], [10.62, 7.98, 49.84], [11.17, 9.83, 48.1], [10.63, 7.97, 45.02], [9.29, 9.31, 43.28], [10.63, 7.97, 41.54], [9.25, 9.34, 38.56], [8.72, 7.49, 36.8], [9.25, 9.36, 35.0], [4.54, 4.49, 58.08], [4.0, 2.64, 56.33], [4.54, 4.49, 54.59], [3.98, 2.65, 51.58], [5.83, 3.19, 49.84], [6.38, 5.04, 48.1], [5.84, 3.18, 45.02], [4.5, 4.52, 43.28], [5.85, 3.18, 41.54], [4.47, 4.55, 38.53], [3.93, 2.71, 36.78], [4.48, 4.56, 35.04], [5.34, 1.3, 58.08], [4.8, 11.42, 56.33], [5.34, 1.3, 54.59], [4.78, 11.43, 51.58], [6.63, 0.0, 49.84], [7.18, 1.85, 48.1], [6.64, 11.96, 45.02], [5.3, 1.33, 43.28], [6.64, 11.96, 41.54], [5.26, 1.36, 38.54], [4.73, 11.48, 36.79], [5.28, 1.36, 35.06], [6.14, 10.07, 58.08], [5.59, 8.22, 56.33], [6.14, 10.07, 54.59], [5.58, 8.24, 51.58], [7.43, 8.78, 49.84], [7.97, 10.63, 48.1], [7.44, 8.77, 45.02], [6.1, 10.11, 43.28], [7.44, 8.77, 41.54], [6.06, 10.14, 38.54], [5.53, 8.29, 36.78], [6.08, 10.14, 35.04], [3.74, 7.68, 58.08], [3.2, 5.83, 56.33], [3.74, 7.68, 54.59], [3.18, 5.84, 51.58], [5.04, 6.39, 49.84], [5.58, 8.24, 48.1], [5.05, 6.38, 45.02], [3.71, 7.72, 43.28], [5.05, 6.37, 41.54], [3.68, 7.74, 38.53], [3.13, 5.89, 36.78], [3.68, 7.75, 35.04]], "relaxed_positions_A": [[1.86, 1.65, 6.72], [5.6, 8.8, 7.54], [0.47, 3.21, 7.75], [3.03, 0.06, 8.03], [9.02, 6.01, 8.22], [1.65, 10.45, 9.35], [10.52, 4.23, 8.94], [7.5, 7.92, 8.75], [4.38, 1.59, 9.42], [1.7, 4.5, 9.42], [4.5, 7.61, 9.28], [8.96, 11.96, 10.29], [7.69, 4.77, 9.87], [1.21, 1.52, 9.57], [10.26, 7.27, 9.91], [4.98, 10.55, 9.06], [8.84, 9.24, 10.7], [9.14, 2.76, 10.68], [2.97, 2.94, 10.95], [3.02, 9.05, 10.84], [6.16, 0.34, 10.65], [0.04, 5.72, 10.85], [11.81, 11.64, 10.69], [5.93, 6.21, 10.87], [10.77, 1.43, 12.16], [4.61, 4.53, 12.1], [7.15, 10.53, 12.14], [1.4, 7.46, 12.04], [4.36, 1.27, 12.42], [1.68, 10.64, 12.39], [7.7, 7.42, 12.29], [10.22, 4.53, 12.32], [4.54, 7.71, 12.46], [7.48, 1.85, 12.38], [10.49, 10.14, 12.41], [1.43, 4.29, 12.54], [2.99, 5.98, 13.53], [8.98, 0.0, 13.53], [11.69, 2.99, 13.82], [0.28, 8.98, 13.82], [6.27, 8.98, 13.82], [5.7, 2.99, 13.82], [8.98, 5.98, 14.1], [2.99, 0.0, 14.1], [7.42, 4.23, 15.18], [4.55, 10.22, 15.18], [1.44, 1.75, 15.18], [10.53, 7.73, 15.18], [7.73, 10.61, 15.25], [10.22, 1.36, 15.25], [4.23, 4.62, 15.25], [1.75, 7.34, 15.25], [1.36, 10.53, 15.57], [7.34, 7.42, 15.57], [4.62, 1.44, 15.57], [10.61, 4.55, 15.57], [2.99, 2.99, 16.81], [2.99, 8.98, 16.81], [8.98, 8.98, 16.81], [8.98, 2.99, 16.81], [0.0, 6.27, 16.81], [5.98, 11.69, 16.81], [5.98, 5.7, 16.81], [0.0, 0.28, 16.81], [4.62, 7.42, 18.05], [10.61, 10.53, 18.05], [1.36, 4.55, 18.05], [7.34, 1.44, 18.05], [10.22, 7.34, 18.36], [7.73, 4.62, 18.36], [1.75, 1.36, 18.36], [4.23, 10.61, 18.36], [10.53, 1.75, 18.44], [1.44, 7.73, 18.44], [4.55, 4.23, 18.44], [7.42, 10.22, 18.44], [8.98, 0.0, 19.52], [2.99, 5.98, 19.52], [5.7, 8.98, 19.8], [6.27, 2.99, 19.8], [0.28, 2.99, 19.8], [11.69, 8.98, 19.8], [2.99, 0.0, 20.08], [8.98, 5.98, 20.08], [1.44, 10.22, 21.16], [10.53, 4.23, 21.16], [7.42, 7.73, 21.16], [4.55, 1.75, 21.16], [4.23, 7.34, 21.24], [10.22, 10.61, 21.24], [1.75, 4.62, 21.24], [7.73, 1.36, 21.24], [7.34, 4.55, 21.55], [1.36, 1.44, 21.55], [10.61, 7.42, 21.55], [4.62, 10.53, 21.55], [8.98, 8.98, 22.79], [8.98, 2.99, 22.79], [2.99, 2.99, 22.79], [2.99, 8.98, 22.79], [5.98, 0.28, 22.79], [0.0, 5.7, 22.79], [0.0, 11.69, 22.79], [5.98, 6.27, 22.79], [10.61, 1.44, 24.03], [4.62, 4.55, 24.03], [7.34, 10.53, 24.03], [1.36, 7.42, 24.03], [4.23, 1.36, 24.35], [1.75, 10.61, 24.35], [7.73, 7.34, 24.35], [10.22, 4.62, 24.35], [4.55, 7.73, 24.42], [7.42, 1.75, 24.42], [10.53, 10.22, 24.42], [1.44, 4.23, 24.42], [2.99, 5.98, 25.5], [8.98, 0.0, 25.5], [11.69, 2.99, 25.78], [0.28, 8.98, 25.78], [6.27, 8.98, 25.78], [5.7, 2.99, 25.78], [8.98, 5.98, 26.07], [2.99, 0.0, 26.07], [7.42, 4.26, 27.15], [4.51, 10.14, 27.22], [1.48, 1.83, 27.19], [10.54, 7.68, 27.09], [7.62, 10.68, 27.21], [10.29, 1.33, 27.22], [4.24, 4.55, 27.31], [1.76, 7.43, 27.29], [1.21, 10.53, 27.46], [7.34, 7.43, 27.5], [4.82, 1.45, 27.49], [10.58, 4.51, 27.55], [3.11, 2.76, 28.91], [2.87, 9.19, 28.91], [8.97, 9.0, 28.68], [8.95, 2.94, 28.77], [11.94, 6.23, 28.75], [5.83, 11.64, 28.96], [6.01, 5.75, 28.74], [0.17, 0.34, 28.9], [4.27, 7.19, 29.78], [10.72, 10.49, 30.02], [1.71, 4.73, 29.77], [7.1, 1.41, 30.53], [10.34, 7.52, 30.23], [7.45, 4.36, 30.32], [2.99, 0.01, 29.34], [10.35, 1.53, 30.25], [1.46, 7.77, 30.66], [4.48, 4.1, 30.82], [7.6, 10.38, 30.22], [9.0, 11.9, 31.55], [2.96, 5.98, 31.47], [6.33, 3.13, 32.05], [11.57, 8.88, 31.79], [10.32, 10.5, 33.03], [1.35, 5.28, 58.12], [0.8, 3.44, 56.38], [1.35, 5.29, 54.64], [0.79, 3.45, 51.63], [2.64, 3.99, 49.88], [3.18, 5.84, 48.14], [2.65, 3.98, 45.07], [1.31, 5.32, 43.33], [2.65, 3.98, 41.59], [1.28, 5.34, 38.53], [0.74, 3.5, 36.78], [1.28, 5.36, 35.05], [2.14, 2.09, 58.12], [1.6, 0.24, 56.38], [2.14, 2.09, 54.64], [1.58, 0.26, 51.63], [3.44, 0.8, 49.88], [3.98, 2.65, 48.14], [3.45, 0.79, 45.07], [2.11, 2.13, 43.33], [3.45, 0.79, 41.59], [2.07, 2.15, 38.52], [1.54, 0.31, 36.78], [2.08, 2.16, 35.03], [2.94, 10.87, 58.12], [2.4, 9.02, 56.38], [2.94, 10.87, 54.64], [2.38, 9.03, 51.63], [4.23, 9.58, 49.88], [4.78, 11.43, 48.14], [4.24, 9.57, 45.07], [2.9, 10.91, 43.33], [4.25, 9.56, 41.59], [2.87, 10.94, 38.53], [2.33, 9.08, 36.8], [2.88, 10.93, 35.04], [10.12, 6.08, 58.12], [9.58, 4.23, 56.38], [10.12, 6.08, 54.64], [9.56, 4.25, 51.63], [11.42, 4.79, 49.88], [11.96, 6.64, 48.14], [11.43, 4.78, 45.07], [10.09, 6.12, 43.33], [11.43, 4.78, 41.59], [10.06, 6.15, 38.54], [9.51, 4.3, 36.8], [10.06, 6.15, 35.05], [10.92, 2.89, 58.12], [10.38, 1.04, 56.38], [10.92, 2.89, 54.64], [10.36, 1.06, 51.63], [0.24, 1.6, 49.88], [0.79, 3.45, 48.14], [0.25, 1.59, 45.07], [10.88, 2.93, 43.33], [0.26, 1.59, 41.59], [10.86, 2.95, 38.53], [10.3, 1.11, 36.79], [10.84, 2.95, 35.04], [11.72, 11.67, 58.12], [11.17, 9.82, 56.38], [11.72, 11.67, 54.64], [11.16, 9.83, 51.63], [1.04, 10.37, 49.88], [1.59, 0.26, 48.14], [1.05, 10.36, 45.07], [11.68, 11.7, 43.33], [1.06, 10.36, 41.59], [11.66, 11.74, 38.52], [11.11, 9.87, 36.81], [11.63, 11.72, 34.97], [0.55, 8.48, 58.12], [0.0, 6.63, 56.38], [0.55, 8.48, 54.64], [11.96, 6.64, 51.63], [1.84, 7.18, 49.88], [2.39, 9.03, 48.14], [1.85, 7.17, 45.07], [0.51, 8.51, 43.33], [1.85, 7.17, 41.59], [0.48, 8.54, 38.54], [11.91, 6.69, 36.8], [0.49, 8.53, 35.09], [6.93, 6.88, 58.12], [6.39, 5.03, 56.38], [6.93, 6.88, 54.64], [6.37, 5.04, 51.63], [8.22, 5.59, 49.88], [8.77, 7.44, 48.14], [8.23, 5.58, 45.07], [6.89, 6.92, 43.33], [8.24, 5.57, 41.59], [6.86, 6.95, 38.53], [6.32, 5.09, 36.79], [6.87, 6.94, 35.04], [7.73, 3.69, 58.12], [7.19, 1.84, 56.38], [7.73, 3.69, 54.64], [7.17, 1.85, 51.63], [9.02, 2.4, 49.88], [9.57, 4.25, 48.14], [9.03, 2.38, 45.07], [7.69, 3.72, 43.33], [9.03, 2.38, 41.59], [7.66, 3.76, 38.55], [7.11, 1.91, 36.81], [7.67, 3.75, 35.09], [8.53, 0.5, 58.12], [7.98, 10.62, 56.38], [8.53, 0.5, 54.64], [7.97, 10.63, 51.63], [9.82, 11.17, 49.88], [10.36, 1.05, 48.14], [9.83, 11.16, 45.07], [8.49, 0.53, 43.33], [9.83, 11.16, 41.59], [8.46, 0.56, 38.55], [7.91, 10.69, 36.8], [8.44, 0.58, 35.07], [9.32, 9.27, 58.12], [8.78, 7.42, 56.38], [9.32, 9.27, 54.64], [8.77, 7.44, 51.63], [10.62, 7.98, 49.88], [11.16, 9.83, 48.14], [10.63, 7.97, 45.07], [9.29, 9.31, 43.33], [10.63, 7.97, 41.59], [9.25, 9.34, 38.54], [8.71, 7.47, 36.8], [9.24, 9.34, 35.02], [4.54, 4.49, 58.12], [3.99, 2.64, 56.38], [4.54, 4.49, 54.64], [3.98, 2.65, 51.63], [5.83, 3.19, 49.88], [6.37, 5.04, 48.14], [5.84, 3.18, 45.07], [4.5, 4.52, 43.33], [5.84, 3.18, 41.59], [4.47, 4.55, 38.53], [3.93, 2.7, 36.78], [4.48, 4.55, 35.06], [5.34, 1.3, 58.12], [4.79, 11.41, 56.38], [5.34, 1.3, 54.64], [4.78, 11.43, 51.63], [6.63, 0.0, 49.88], [7.17, 1.85, 48.14], [6.64, 11.96, 45.07], [5.3, 1.33, 43.33], [6.64, 11.96, 41.59], [5.26, 1.36, 38.54], [4.72, 11.48, 36.79], [5.28, 1.36, 35.06], [6.13, 10.07, 58.12], [5.59, 8.22, 56.38], [6.13, 10.07, 54.64], [5.57, 8.24, 51.63], [7.43, 8.78, 49.88], [7.97, 10.63, 48.14], [7.44, 8.77, 45.07], [6.1, 10.11, 43.33], [7.44, 8.77, 41.59], [6.06, 10.14, 38.53], [5.52, 8.29, 36.78], [6.07, 10.14, 35.04], [3.74, 7.68, 58.12], [3.2, 5.83, 56.38], [3.74, 7.68, 54.64], [3.18, 5.84, 51.63], [5.03, 6.38, 49.88], [5.58, 8.23, 48.14], [5.04, 6.37, 45.07], [3.7, 7.71, 43.33], [5.04, 6.37, 41.59], [3.68, 7.74, 38.53], [3.13, 5.89, 36.78], [3.67, 7.75, 35.05]], "largest_force_eV_per_A": 0.048}, "notes_on_the_results": {"warnings": ["Mg₃P₂'s bare levels, and so the dipole, are those of its partly filled plane, and may be far from a real surface's. So may the line-up, where the crystals hardly bond.", "The joined cell has rearranged, moving an atom of Mg in Mg₃P₂ by 2.1 Å, and another search could end elsewhere.", "Alone, the slab of Mg₃P₂ has rearranged, moving an atom of Mg by 2.1 Å, much as in the joined cell. Its bare levels are that slab's, and the work is measured against it."]}, "run_times": ["structure search with the learned potential PET-MAD and D3 (340 atoms): 890 s on 16 vCPUs (AMD EPYC).", "r²SCAN+rVV10 potentials and edges of a bulk crystal in our DFT code, 2 runs (3 to 40 atoms): 5 to 16 s each on 16 vCPUs (AMD EPYC, Intel Xeon).", "HSE06 band edges of a bulk crystal in our DFT code, 2 runs (3 to 40 atoms): 15 to 53 s each on 16 vCPUs (Intel Xeon).", "r²SCAN+rVV10 relaxation of a slab in our DFT code, 5 runs (160 to 340 atoms): 132 to 2,040 s each on 16 vCPUs (AMD EPYC).", "r²SCAN+rVV10 single point of a slab in our DFT code, 5 runs (160 to 340 atoms): 95 to 1,065 s each on 16 vCPUs (AMD EPYC, Intel Xeon)."]}